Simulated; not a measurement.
{"formula": "Ca6PtAu", "space_group": "Amm2", "property": "orbital make-up of the electronic states", "method": {"name": "r²SCAN, with Löwdin's projections of the states", "program": "our DFT code", "known_error": "In our tests on 61 crystals, our DFT code and VASP agreed within 0.05 eV on a centre and 1 point on a share nine times in ten, but another choice of orbitals often changes a share by 10 to 60% of itself, and typically moves a centre by 0.1 eV, or by 0.3 for an early metal's d and 0.7 for a metal's p."}, "notes": ["Our DFT code projects the states on free atoms' orbitals, made orthogonal by Löwdin's method, and our own script averages over energy, so counts and shares are approximate.", "A shell's centre is the mean energy of the middle 80% of its filled states, over all its element's atoms, and its marks are the means around their 10% and 90% points. Its count includes its share of the bonds, so a formally empty shell has one too.", "Energies are from the Fermi level, and states are counted down to −12 eV. A shell may have gaps between its marks, so its centre is a mean and needn't be a level. Weight in a distant band can pull a mark far out, and the centre too.", "Densities of states are of both spins, and are converged to about 5%, except beside narrow peaks and in dips. Those at the Fermi level are averaged over about 0.1 eV, so beside a steep edge they take in its tail.", "The empty d shell of Ca is projected on for the shares, and not for the counts.", "The d shell of Ca is wide enough to take in part of the neighbours' states, so its weight at the Fermi level can be too high.", "These states are calculated without spin–orbit coupling, which would split Au 5d and Pt 5d."], "caution": "Some of these results are doubtful; see the notes after them.", "structure": {"cell": {"a": 9.447, "b": 4.126, "c": 13.081}, "sites": [["Ca", "2a", 0, 0, 0], ["Ca", "2b", 0.5, 0, 0.1553], ["Ca", "4c", 0.1789, 0, 0.7323], ["Ca", "4c", 0.31, 0, 0.4337], ["Pt", "2a", 0, 0, 0.3409], ["Au", "2b", 0.5, 0, 0.8256]], "relaxed_in": "r²SCAN", "starting_structure": "a guess, made by putting other elements into another crystal's structure, and relaxing or resizing it with learned potentials"}, "values": {"filled_shells": {"Pt 5d": {"electrons_per_atom": 9.5, "centre_eV": -3.15, "lower_mark_eV": -3.4, "upper_mark_eV": -2.8}, "Au 5d": {"electrons_per_atom": 9.8, "centre_eV": -4.92, "lower_mark_eV": -5.1, "upper_mark_eV": -4.8}}, "states_at_the_fermi_level_per_eV_per_atom": 0.71, "mean_states_per_eV_per_atom_in_ranges_from_the_fermi_level": {"−1.5 to 0 eV": 0.45, "−0.3 to 0 eV": 0.48, "0 to 0.3 eV": 0.93, "0 to 1.5 eV": 1.02}, "shares_at_the_fermi_level_percent": {"Ca 3d": 55, "Pt 5d": 1, "Au 5d": 1, "the rest": 43}, "states_at_the_fermi_level_per_eV_per_atom_of_its_element": {"Ca 3d": 0.52, "Pt 5d": 0.081, "Au 5d": 0.036}}, "ground_state": {"method": "r²SCAN", "program": "our DFT code", "energy_above_hull_meV_per_atom": 11, "magnetic_order": "none"}, "notes_on_the_results": {"notes": ["Within 1.5 eV of the Fermi level the density of states, per eV and atom and averaged over about 0.1 eV, is highest (1.18) at +0.60 eV. Within 1.5 eV of the Fermi level it is lowest (0.25) at −1.20 eV.", "The rest of the states lies in shells that aren't named, such as most elements' outer s, or in no orbital, as between the atoms. At the Fermi level it is so large that the named shells are a poor description. Most metals' empty p shells aren't projected on, so their neighbours' counts and shares take in part of that weight."]}, "run_times": {"this_property": ["Our DFT code, r²SCAN single point with density of states, 2 runs (8 atoms, 324 k-points, 2,023-point k-mesh for the density of states): 51 to 53 s each on 16 vCPUs (AMD EPYC).", "Of these, the runs added for the analysis of the shells (methods run: r²SCAN) used 14 vCPU-minutes.", "Of these, the runs added for the analysis of the Fermi level (methods run: r²SCAN) used 14 vCPU-minutes.", "A calculation may also rest on runs that weren't added for it."]}}